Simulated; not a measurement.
{"formula": "Li6OCl4", "space_group": "R-3c", "property": "Bader charges", "method": {"name": "r²SCAN, with Bader's analysis of the density", "program": "our DFT code", "known_error": "In our tests on over 100 crystals, our DFT code's and VASP's mean charges of an element differed by 0.01 e in the median, and by about 0.3 e at most, in perchlorates, where our DFT code's match a calculation with all the electrons."}, "notes": ["A Bader charge is not an oxidation state: in a salt it's usually smaller, and in an alloy it also counts how the atoms share the space.", "Our own script averages the atoms' charges, and gives any maximum of the density on a bond between two like atoms of a non-metal or metalloid to those atoms.", "The remaining notes are on the crystal's structure and ground state.", "The gap in r²SCAN is typically 20 to 30% too narrow, by our tests."], "values": {"mean_charges_e": {"Li": 0.9, "O": -1.73, "Cl": -0.92}, "mean_basin_volumes_Å3": {"Li": 3.5, "O": 16.8, "Cl": 32.1}}, "structure": {"cell": {"a": 9.797, "c": 12.017}, "sites": [["Li", "36f", 0.0339, 0.1701, 0.4075], ["O", "6b", 0, 0, 0], ["Cl", "6a", 0, 0, 0.25], ["Cl", "18e", 0.3534, 0, 0.25]], "relaxed_in": "r²SCAN", "starting_structure": "a guess, made by putting other elements into another crystal's structure, and relaxing or resizing it with learned potentials"}, "ground_state": {"method": "r²SCAN", "program": "our DFT code", "energy_above_hull_meV_per_atom": 48, "magnetic_order": "none"}, "run_times": {"this_property": ["Our DFT code, r²SCAN single point with Bader charges (22 atoms, 108 k-points): 19 s on 4 vCPUs (Intel Xeon)."]}}